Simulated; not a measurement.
{"property": "segregation of a dopant, solute or vacancy to a planar fault", "host": "InSb", "host_structure": "zinc-blende", "fault": "intrinsic stacking fault on (1 1 1)", "guest": "Zr on a site of In, at a charge of +1", "series": ["Guests on sites of In at the intrinsic stacking fault on (1 1 1) in zinc-blende InSb"], "definition": "A segregation energy is that of the cell with the guest at a site, less that with it at the reference, 8.1 Å from the fault's middle. A negative one means that the fault binds the guest. The cell has a uniform background of opposite charge, and no free carriers. The record is for this charge alone, which needn't be the stable one. The fault is polar: in r²SCAN an electron's potential energy steps by +0.004 eV across it, as the height rises towards the cation face. So a positive guest lies 0.004 eV higher anywhere below the fault, until free carriers screen the step. Its energies are shifted to count from the crystal on the other side, with the repeated cell's own field taken out. Every method takes r²SCAN's step, so they agree more than they otherwise would. ", "method": "r²SCAN in VASP 6.6.1, with plane waves and PAW, in a fixed periodic cell of 120 sites, in which the faults lie 19 Å apart and the guest 16.1 Å from its images. The learned potential PET-MAD, which knows no charge, relaxed 20 starts, with the guest or its neighbours pushed off each site. r²SCAN relaxed every atom, from each ideal site, shaken and without symmetry. It took the PAW files Sb_GW, In and Zr_sv, and our own optimiser moved the atoms. Any Bader charges are critic2's, on VASP's grid, and any moments are within the PAW spheres. The plane waves had a cutoff of 350 eV, with Gaussian smearing of 0.01 eV, and energies are taken to zero width. The k-mesh was 2×2×1, shifted off Γ. Each final structure was run with and without spin, unless it had closed shells and a gap of over 0.4 eV, and the lower state kept. HSE06 and PBEsol repeated the main sites as single points on r²SCAN's structures, at 350 and 350 eV. The structures were scaled by 0.996 for PBEsol, which brings the pure host to that functional's own volume. HSE06 began from r²SCAN's spin, at the one k-point (¼, ¼, ¼) and with a coarser grid for the orbitals, and its energies add r²SCAN's change from those to its own mesh and grid. There is no spin–orbit coupling, and no vibration or temperature. Neighbours are listed out to 3.47 Å, or to 1.22 times the nearest one's distance if that is more. The clean fault's and the perfect crystal's values are from smaller cells, with their own meshes and cutoffs. VASP's warning BRMIX is harmless where it comes from starting a charged cell with neutral atoms' densities.", "known_errors": "No segregation energy has been checked against a measurement. Wider or longer cells moved ten guests' energies by 0.003 eV (3%) on average, and at most by 0.019. A search with about three times the starts, and harder shakes, changed one of 32 cases drawn at random by over 0.01 eV: an interstitial H, by 0.08. None of those guests had a lone pair. Any checks and tests that are quoted were made in another program, our DFT code, on like cells. On 33 cases in semiconductors, the two programs' segregation energies differed on average by 0.005 eV (2%) in r²SCAN and 0.004 (2%) in HSE06, and at most by 0.04 of 1.5 eV.", "segregation_energy_on_the_site_nearest_the_fault's_middle_eV": {"r2SCAN": -0.113, "HSE06": -0.102, "PBEsol": -0.131}, "agreement": "The methods agree on the sign. They span 0.029, or 25% of their mean size.", "sites": [{"height_ang": 0.48, "segregation_energy_eV": {"r2SCAN": -0.113, "HSE06": -0.102, "PBEsol": -0.131}, "r2SCAN": {"without_the_guest": {"stacking": "hexagonal", "neighbours_ang": "3 Sb at 2.844, 1 Sb at 2.854"}, "neighbours_ang": "2 Sb at 2.833, 2 Sb at 2.836", "move_off_the_site_ang": 0.03, "bader_charge_e": 1.5, "gap_on_a_mesh_that_misses_the_band_edges_eV": 0.93}}, {"height_ang": -3.33, "segregation_energy_eV": {"r2SCAN": -0.075, "HSE06": -0.07, "PBEsol": -0.086}, "r2SCAN": {"without_the_guest": {"stacking": "hexagonal", "neighbours_ang": "3 Sb at 2.843, 1 Sb at 2.855"}, "neighbours_ang": "1 Sb at 2.822, 3 Sb at 2.836", "move_off_the_site_ang": 0.01, "bader_charge_e": 1.5, "gap_on_a_mesh_that_misses_the_band_edges_eV": 0.92}}, {"height_ang": 4.28, "segregation_energy_eV": {"r2SCAN": -0.037}, "r2SCAN": {"without_the_guest": {"stacking": "cubic", "neighbours_ang": "4 Sb at 2.843"}, "neighbours_ang": "3 Sb at 2.835, 1 Sb at 2.841", "move_off_the_site_ang": 0.06, "bader_charge_e": 1.5, "gap_on_a_mesh_that_misses_the_band_edges_eV": 0.85}}, {"height_ang": -7.12, "segregation_energy_eV": {"r2SCAN": 0.014}, "r2SCAN": {"without_the_guest": {"stacking": "cubic", "neighbours_ang": "4 Sb at 2.842"}, "neighbours_ang": "4 Sb at 2.832", "move_off_the_site_ang": 0.0, "bader_charge_e": 1.5, "gap_on_a_mesh_that_misses_the_band_edges_eV": 0.84}}, {"height_ang": 8.07, "role": "the reference", "stands_at_eV": 0.0, "r2SCAN": {"without_the_guest": {"stacking": "cubic", "neighbours_ang": "4 Sb at 2.842"}, "neighbours_ang": "4 Sb at 2.833", "move_off_the_site_ang": 0.02, "bader_charge_e": 1.5, "gap_on_a_mesh_that_misses_the_band_edges_eV": 0.84}}], "clean_fault_r2SCAN": {"energy_mJ_per_m2": 34.8, "expansion_along_the_normal_ang": 0.02, "volume_for_each_site_ang3": 35.42}, "perfect_crystal_r2SCAN": {"space_group": "F-43m (216)", "unstrained_cell_to_which_the_indices_refer": {"a_ang": 6.566, "b_ang": 6.566, "c_ang": 6.566, "alpha": 90.0, "beta": 90.0, "gamma": 90.0}, "bulk_modulus_at_fixed_shape_and_sites_GPa": 43, "unstrained_gap_on_its_own_denser_mesh_eV": 0.0}, "structures_r2SCAN": {"about": "The atoms are those nearest the guest, in Å from it, with z along the fault's normal.", "cell_ang": [[13.928, -8.041, 0.0], [0.0, 16.083, 0.0], [0.0, 0.0, 18.974]], "at_a_height_of_0.48_ang": ["Zr 0.000 0.000 0.000", "Sb 0.001 0.001 2.831", "Sb 2.325 -1.341 -0.913", "Sb -2.326 -1.343 -0.913", "Sb 0.001 2.685 -0.913", "In 2.333 -1.346 -3.795", "In -2.332 -1.345 -3.796", "In 0.000 2.694 -3.795", "In -2.321 -4.056 0.052", "In 2.322 -4.055 0.050", "In -4.673 0.018 0.051", "In 4.674 0.018 0.050", "In -2.351 4.039 0.051", "In 2.352 4.040 0.051", "In -2.341 -1.350 3.840", "In 2.343 -1.351 3.839", "In 0.000 2.705 3.840", "Sb 0.000 0.001 -4.715"], "at_the_reference": ["Zr 0.000 0.000 0.000", "Sb 0.002 0.001 2.833", "Sb 0.001 -2.678 -0.927", "Sb 2.320 1.339 -0.925", "Sb -2.319 1.339 -0.927", "In 0.002 -2.681 -3.805", "In -2.320 1.341 -3.806", "In 2.324 1.341 -3.804", "In -2.348 -4.035 0.030", "In -4.669 -0.017 0.030", "In -2.319 4.053 0.030", "In 2.322 4.053 0.030", "In 4.671 -0.017 0.030", "In 2.351 -4.036 0.030", "In -2.343 -1.353 3.811", "In 2.348 -1.354 3.811", "In 0.002 2.709 3.811"]}, "run_times": ["r²SCAN relaxation of the perfect crystal, in VASP (2 atoms): 174 s on 16 vCPUs (AMD EPYC).", "r²SCAN relaxation of a fault, with single points of it and of the perfect crystal, in VASP, 2 runs (10 to 28 atoms): 151 to 492 s each on 32 vCPUs (Intel Xeon).", "a search of a guest's sites and forms on the learned potential PET-MAD (120 atoms): 79 s on 16 vCPUs (AMD EPYC).", "r²SCAN runs of the wide cell without a guest, in VASP, 2 runs (120 atoms): 583 to 1,441 s each on 32 vCPUs (AMD EPYC).", "r²SCAN relaxation and single point of a guest at one site, in VASP, 5 runs (120 atoms): 865 to 1,645 s each on 32 vCPUs (AMD EPYC, Intel Xeon).", "HSE06 single points on r²SCAN's structures, in VASP, 3 runs (120 atoms): 1,095 to 1,326 s each on 32 vCPUs (AMD EPYC, Intel Xeon).", "PBEsol search for the perfect crystal's volume, in VASP (2 atoms): 21 s on 16 vCPUs (Intel Xeon).", "PBEsol single points on r²SCAN's structures, in VASP, 3 runs (120 atoms): 194 to 242 s each on 32 vCPUs (AMD EPYC)."]}